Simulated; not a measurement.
{"formula": "Al2MoO4(SeO3)2", "space_group": "Pnma", "property": "orbital make-up of the electronic states", "method": {"name": "r²SCAN, with Löwdin's projections of the states", "program": "our DFT code", "known_error": "In our tests on 61 crystals, our DFT code and VASP agreed within 0.05 eV on a centre and 1 point on a share nine times in ten, but another choice of orbitals often changes a share by 10 to 60% of itself, and typically moves a centre by 0.1 eV, or by 0.3 for an early metal's d and 0.7 for a metal's p."}, "notes": ["Our DFT code projects the states on free atoms' orbitals, made orthogonal by Löwdin's method, and our own script averages over energy, so counts and shares are approximate.", "A shell's centre is the mean energy of the middle 80% of its filled states, over all its element's atoms, and its marks are the means around their 10% and 90% points. Its count includes its share of the bonds, so a formally empty shell has one too.", "What a shell has below the lowest energy that is counted, as in the 2s bands of N, O and F, is left out, so its count can be short.", "Energies are from the valence-band top, and states are counted down to −12 eV. A shell may have gaps between its marks, so its centre is a mean and needn't be a level. Weight in a distant band can pull a mark far out, and the centre too.", "The shares of the highest filled and the lowest empty state are means over any states that are degenerate with them. Those within 0.3 eV can differ, since a flatter band nearby can outweigh that state.", "The rest of the states lies in shells that aren't named, such as most elements' outer s, or in no orbital, as between the atoms. Most metals' empty p shells aren't projected on, so their neighbours' counts and shares take in part of that weight.", "These states are calculated without spin–orbit coupling, which would split Se 4p.", "The remaining notes are on the crystal's structure and ground state.", "In a wide-gap oxide of Ti, V, Nb, Ta, Mo or W, the gap in r²SCAN is typically 0 to 15% below the measured edge of absorption, by our tests."], "values": {"filled_shells": {"Al 3p": {"electrons_per_atom": 0.7, "centre_eV": -4.49, "lower_mark_eV": -8.1, "upper_mark_eV": -1.8}, "Mo 4d": {"electrons_per_atom": 3.4, "centre_eV": -3.73, "lower_mark_eV": -5.4, "upper_mark_eV": -2.2}, "Se 4p": {"electrons_per_atom": 2.1, "centre_eV": -4.9, "lower_mark_eV": -7.0, "upper_mark_eV": -1.3}, "O 2p": {"electrons_per_atom": 4.9, "centre_eV": -2.7, "lower_mark_eV": -6.2, "upper_mark_eV": -0.6}}, "shares_within_0.3_eV_of_the_valence_band_top_percent": {"O 2p": 84, "Se 4p": 7, "Al 3p": 1, "the rest": 9}, "shares_within_0.3_eV_of_the_conduction_band_bottom_percent": {"Mo 4d": 54, "O 2p": 34, "Se 4p": 5, "Al 3p": 1, "the rest": 6}, "shares_of_the_highest_filled_state_percent": {"O 2p": 78, "Se 4p": 9, "Al 3p": 1, "the rest": 11}, "shares_of_the_lowest_empty_state_percent": {"Mo 4d": 54, "O 2p": 33, "Se 4p": 5, "the rest": 7}}, "structure": {"cell": {"a": 8.691, "b": 5.835, "c": 14.863}, "sites": [["Al", "8d", 0.0089, 0.0062, 0.1493], ["Mo", "4c", 0.3358, 0.25, 0.1638], ["Se", "4c", 0.2768, 0.25, 0.4904], ["Se", "4c", 0.3042, 0.25, 0.8091], ["O", "4c", 0.1012, 0.25, 0.7986], ["O", "4c", 0.1314, 0.25, 0.1097], ["O", "4c", 0.3999, 0.25, 0.5852], ["O", "4c", 0.4173, 0.25, 0.2816], ["O", "8d", 0.0797, 0.5199, 0.6141], ["O", "8d", 0.1491, 0.5244, 0.9347], ["O", "8d", 0.1632, 0.5239, 0.2393]], "relaxed_in": "r²SCAN", "starting_structure": "a guess, made by putting other elements into another crystal's structure, and relaxing or resizing it with learned potentials"}, "ground_state": {"method": "r²SCAN", "program": "our DFT code", "energy_above_hull_meV_per_atom": 0, "magnetic_order": "none"}, "run_times": {"this_property": ["Our DFT code, r²SCAN single point with density of states (60 atoms, 45 k-points, 280-point k-mesh for the density of states): 2.6 min on 16 vCPUs (AMD EPYC)."]}}